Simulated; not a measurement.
{"title": "H dissolved in Ta₂C, between its sites and at its vacancies", "series": ["H in conducting carbides, at vacancies", "H in conducting carbides, between the sites", "Light impurities in Ta₂C, at C vacancies", "Light impurities in Ta₂C, at Ta vacancies", "Light impurities in Ta₂C, between the sites"], "method": "Plane-wave PAW DFT in VASP 6.6.1, in a neutral periodic cell of the ideal crystal, of fixed size, with no spin–orbit coupling. The supercells have no spin, though PBEsol tested the guest's main structures for a moment. The learned potentials PET-OMat-S 1.0 and PET-MAD-S 1.6 proposed structures and shaped the optimiser's steps, and give none of the values. r²SCAN relaxed them with quicker settings: a coarse 2×2×2 k-mesh, a smearing of 0.2 eV, a cutoff of 400 eV, and softer PAW datasets, some with fewer semicore shells. Those also gave the guest's force constants, by central differences with the host held still. Its final energies are single points at 500 eV, with the recommended or harder datasets, on a 5×5×5 mesh in the coarse mesh's density (Harris's energy), extrapolated from a smearing of 0.1 eV to none. For those each structure was given any symmetry that it had within 0.1 Å, and stretched to those datasets' lattice, which was relaxed at 800 eV. r²SCAN+rVV10, PBEsol and RPBE gave single points at those structures on the coarse mesh, stretched to each one's own lattice (for r²SCAN+rVV10 only to first order, by the pressure), and take r²SCAN's correction for the mesh and its force constants. Each relaxed its own gases and elements.", "search": "Each potential relaxed the guest from starts all over the crystal and within 2.8 Å of each vacancy, and shook the lowest forms. Forms with a neighbour of another element in the vacancy, and the guest at that neighbour's site, were also sought. r²SCAN screened the unlike low ones by single points, and relaxed the likeliest. A lower form can be missed, and the guest meets no other defect or guest. Twenty random cases were searched again, harder and from another seed but with the same potentials. They gave no lower interstitial, and one trap that was 0.04 eV lower. ", "definitions": "A solution energy is that of putting one guest atom in the crystal, in the lowest form found, and is positive where that costs energy. It's static unless it has the zero-point energies, of the guest and the gas alone. At a vacancy the guest may take the empty site or lie beside it, and the removed atom joins its own pure element (diamond; body-centred cubic Ta), so those energies are lower in a crystal that is poor in that element, and the sites are not for one equilibrium. A binding energy is that gained when an interstitial guest meets a vacancy that is already there. A solubility is the guests per host atom in equilibrium with 1 bar of each named gas, for an ideal gas and guests that don't meet. Above about −2 it only says how far the guest's activity must fall for the solution to be dilute, and any compound that the guest forms with the host would cap it. Values at a temperature count the guest's own harmonic vibrations and its equivalent places, but not the host's vibrations, expansion, melting or changes of phase, which can be worth a decade or two. A relaxation volume is the defect's swelling of the crystal at a fixed shape: the rise in the cell's pressure times its volume, over the bulk modulus for an even scaling of the perfect crystal. A free crystal's can differ much where the crystal is anisotropic or its atoms shift under pressure, and a small one even in sign. The strain energy is roughly what the even swelling would release, and hasn't been taken off.", "known_errors": "We found no sound measurement for this sort of guest and host, so these values are unchecked. In tests, a still finer mesh moved solution and binding energies by up to 0.07 eV (6%) in eight cases, harder datasets at 600 eV by up to 0.04 eV (1%) in six, and a self-consistent density moved five solution energies by up to 0.03 eV (1%). Seventeen metals' vacancies were within 3% of a second program's. The fine mesh's own correction can be 0.6 eV (20 to 60%), so the other methods, which borrow it, aren't wholly independent. The cell's size wasn't tested. Relaxation volumes come from the coarse mesh, and were up to 12% off for five interstitials, and probably about 20% for copper's vacancy, though one doubtful test gave 50%.", "host": {"name": "Ta₂C", "structure": "anti-CdI₂ type", "space_group": "P-3m1 (164)", "r²SCAN lattice constants, Å": [3.113, 3.113, 4.946], "r²SCAN bulk modulus, under a uniform stretch with no relaxation, GPa": 289, "supercell": "108 sites, about 12 Å or more from their images", "formation energy, eV per atom": {"r²SCAN": -0.72, "r²SCAN+rVV10": -0.72, "PBEsol": -0.66, "RPBE": -0.65}, "r²SCAN mean Bader charges, e": {"Ta": 0.97, "C": -1.94}}, "forms": {"as an interstitial": {"solution energy, eV": {"from H₂ gas": {"static": {"r²SCAN": -0.22, "r²SCAN+rVV10": -0.25, "PBEsol": -0.48, "RPBE": -0.11}, "with zero-point energies": {"r²SCAN": -0.1, "r²SCAN+rVV10": -0.14, "PBEsol": -0.44, "RPBE": 0.01}}}, "agreement": "r²SCAN, r²SCAN+rVV10, PBEsol and RPBE put the static solution energy from H₂ gas from -0.48 to -0.11 eV, a spread of 168% of r²SCAN's value.", "log₁₀ of the solubility in this form": {"under H₂": {"100 °C": {"r²SCAN": -1.5, "r²SCAN+rVV10": -1.0, "PBEsol": 2.7, "RPBE": -3.0}, "400 °C": {"r²SCAN": -2.4, "r²SCAN+rVV10": -2.1, "PBEsol": -0.1, "RPBE": -3.2}, "800 °C": {"r²SCAN": -2.8, "r²SCAN+rVV10": -2.6, "PBEsol": -1.4, "RPBE": -3.3}}}, "r²SCAN's lowest form": {"form": "The guest lies 1.78 Å from the nearest site, which is one of Ta.", "guest's nearest atoms' distances, Å": {"Ta": [1.85, 1.96, 1.96, 1.96]}, "guest's Bader charge, e": -0.7, "guest's Bader volume, Å³": 4.6, "quanta of the guest's vibrations, meV": [158, 158, 206], "relaxation volume, Å³": 2.0, "strain energy of the fixed cell, eV": 0.0, "atoms around the guest (x y z from it, Å)": "Ta 0.00 0.00 1.85; Ta 1.60 0.92 -0.68; Ta 0.00 -1.84 -0.68; Ta -1.60 0.92 -0.68; C -1.56 -0.90 -1.92; C 0.00 1.80 -1.92; C 1.56 -0.90 -1.92; Ta 0.00 0.00 -3.17"}, "other low forms": [{"static energy over that form, eV": {"r²SCAN": 0.1, "r²SCAN+rVV10": 0.09, "PBEsol": 0.02, "RPBE": 0.1}, "in r²SCAN": {"form": "The guest lies 2.17 Å from the nearest site, which is one of Ta.", "guest's nearest atoms' distances, Å": {"Ta": [2.19, 2.19, 2.19, 2.19, 2.19, 2.19], "C": [2.5, 2.5]}, "guest's Bader charge, e": -0.61, "guest's Bader volume, Å³": 4.6, "quanta of the guest's vibrations, meV": [80, 80, 142], "relaxation volume, Å³": 0.9, "strain energy of the fixed cell, eV": 0.0, "atoms around the guest (x y z from it, Å)": "Ta 1.56 0.90 1.24; Ta 0.00 -1.80 1.24; Ta 1.56 -0.90 -1.24; Ta -1.56 0.90 1.24; Ta 0.00 1.80 -1.24; Ta -1.56 -0.90 -1.24; C 0.00 0.00 2.50; C 0.00 0.00 -2.50"}}]}, "at the C vacancy": {"lone vacancy's formation energy, eV": {"r²SCAN": 3.59, "r²SCAN+rVV10": 3.63, "PBEsol": 3.43, "RPBE": 3.27}, "solution energy, with the making of the vacancy, eV": {"from H₂ gas": {"static": {"r²SCAN": 2.93, "r²SCAN+rVV10": 2.91, "PBEsol": 2.6, "RPBE": 2.84}, "with zero-point energies": {"r²SCAN": 2.91, "r²SCAN+rVV10": 2.89, "PBEsol": 2.59, "RPBE": 2.82}}}, "binding energy, eV": {"static": {"r²SCAN": 0.44, "r²SCAN+rVV10": 0.47, "PBEsol": 0.35, "RPBE": 0.32}, "with zero-point energies": {"r²SCAN": 0.58, "r²SCAN+rVV10": 0.59, "PBEsol": 0.41, "RPBE": 0.45}}, "agreement": "r²SCAN, r²SCAN+rVV10, PBEsol and RPBE put the static binding energy from 0.32 to 0.47 eV, a spread of 34% of r²SCAN's value.", "log₁₀ of the vacancies per host atom that would trap half of the guests": {"100 °C": {"r²SCAN": -8.0, "r²SCAN+rVV10": -8.2, "PBEsol": -6.0, "RPBE": -6.3}, "400 °C": {"r²SCAN": -4.6, "r²SCAN+rVV10": -4.7, "PBEsol": -3.5, "RPBE": -3.7}, "800 °C": {"r²SCAN": -3.1, "r²SCAN+rVV10": -3.2, "PBEsol": -2.4, "RPBE": -2.5}}, "in r²SCAN": {"form": "The guest is on a site of C, 0.0 Å from its centre.", "guest's nearest atoms' distances, Å": {"Ta": [2.22, 2.22, 2.22, 2.22, 2.22, 2.22]}, "guest's Bader charge, e": -0.71, "guest's Bader volume, Å³": 5.3, "quanta of the guest's vibrations, meV": [73, 82, 82], "relaxation volume, Å³": -1.9, "strain energy of the fixed cell, eV": 0.0, "atoms around the guest (x y z from it, Å)": "Ta 1.57 0.91 -1.28; Ta 0.00 -1.81 -1.28; Ta -1.57 0.91 -1.28; Ta 1.57 -0.91 1.28; Ta 0.00 1.81 1.28; Ta -1.57 -0.91 1.28; C -1.56 -2.69 0.00; C 1.56 2.69 0.00; C -3.11 0.00 0.00; C -1.56 2.69 0.00; C 3.11 0.00 0.00; C 1.56 -2.69 0.00"}}, "at the Ta vacancy": {"lone vacancy's formation energy, eV": {"r²SCAN": 5.4, "r²SCAN+rVV10": 5.58, "PBEsol": 5.67, "RPBE": 5.14}, "solution energy, with the making of the vacancy, eV": {"from H₂ gas": {"static": {"r²SCAN": 4.31, "r²SCAN+rVV10": 4.44, "PBEsol": 4.48, "RPBE": 4.26}, "with zero-point energies": {"r²SCAN": 4.37, "r²SCAN+rVV10": 4.51, "PBEsol": 4.55, "RPBE": 4.33}}}, "binding energy, eV": {"static": {"r²SCAN": 0.88, "r²SCAN+rVV10": 0.9, "PBEsol": 0.71, "RPBE": 0.77}, "with zero-point energies": {"r²SCAN": 0.93, "r²SCAN+rVV10": 0.93, "PBEsol": 0.68, "RPBE": 0.81}}, "agreement": "r²SCAN, r²SCAN+rVV10, PBEsol and RPBE put the static binding energy from 0.71 to 0.90 eV, a spread of 22% of r²SCAN's value.", "log₁₀ of the vacancies per host atom that would trap half of the guests": {"100 °C": {"r²SCAN": -12.6, "r²SCAN+rVV10": -12.8, "PBEsol": -9.6, "RPBE": -11.1}, "400 °C": {"r²SCAN": -7.0, "r²SCAN+rVV10": -7.1, "PBEsol": -5.3, "RPBE": -6.1}, "800 °C": {"r²SCAN": -4.4, "r²SCAN+rVV10": -4.4, "PBEsol": -3.3, "RPBE": -3.8}}, "in r²SCAN": {"form": "The guest lies 1.52 Å from the nearest site, which is one of Ta. Site with no atom of its own within 0.7 Å: Ta (1.5 Å from the guest).", "guest's nearest atoms' distances, Å": {"Ta": [2.02, 2.02, 2.02]}, "guest's Bader charge, e": -0.58, "guest's Bader volume, Å³": 6.8, "quanta of the guest's vibrations, meV": [124, 142, 142], "relaxation volume, Å³": -1.6, "strain energy of the fixed cell, eV": 0.0, "atoms around the guest (x y z from it, Å)": "Ta 1.56 0.90 -0.91; Ta 0.00 -1.81 -0.91; Ta -1.56 0.90 -0.91; C 1.55 -0.90 -2.17; C 0.00 1.79 -2.17; C -1.55 -0.90 -2.17; C -1.60 -0.92 2.80; C 0.00 1.85 2.80; C 1.60 -0.92 2.80; Ta -1.55 -2.65 1.54; Ta 1.52 2.67 1.54; Ta -3.07 -0.02 1.54; Ta -1.52 2.67 1.54; Ta 3.07 -0.02 1.54; Ta 1.55 -2.65 1.54; Ta 0.00 0.00 -3.44"}}}, "run_times": ["a perfect crystal, relaxed in r²SCAN in VASP, 4 runs (1 to 3 atoms): 60 to 359 s each on 32 vCPUs (AMD EPYC, Intel Xeon).", "a perfect crystal, relaxed in PBEsol in VASP, 3 runs (1 to 3 atoms): 49 to 291 s each on 32 vCPUs (AMD EPYC, Intel Xeon).", "a perfect crystal, relaxed in RPBE in VASP, 3 runs (1 to 3 atoms): 35 to 324 s each on 32 vCPUs (AMD EPYC, Intel Xeon).", "a perfect crystal, relaxed in r²SCAN+rVV10 in VASP, 3 runs (1 to 3 atoms): 68 to 536 s each on 32 vCPUs (AMD EPYC).", "a reference gas, relaxed in r²SCAN in VASP, with its vibrations (2 atoms): 197 s on 16 vCPUs (AMD EPYC).", "a reference gas, relaxed in PBEsol in VASP, with its vibrations (2 atoms): 195 s on 16 vCPUs (AMD EPYC).", "a reference gas, relaxed in RPBE in VASP, with its vibrations (2 atoms): 90 s on 16 vCPUs (AMD EPYC).", "a reference gas, relaxed in r²SCAN+rVV10 in VASP, with its vibrations (2 atoms): 550 s on 16 vCPUs (AMD EPYC).", "single points in r²SCAN and r²SCAN+rVV10 in VASP, with Bader charges by critic2, and r²SCAN's levels on the fine mesh, 9 runs (107 to 109 atoms): 3,146 to 5,435 s each on 32 vCPUs (AMD EPYC, Intel Xeon).", "a PBEsol single point in VASP, on the coarse mesh, 9 runs (107 to 109 atoms): 593 to 1,092 s each on 16 vCPUs (AMD EPYC, Intel Xeon).", "a RPBE single point in VASP, on the coarse mesh, 9 runs (107 to 109 atoms): 594 to 1,597 s each on 16 vCPUs (AMD EPYC, Intel Xeon).", "a search for forms and paths with the learned potential PET-OMat-S 1.0, which only proposes structures (109 atoms): 546 s on 8 vCPUs (AMD EPYC).", "a search for forms and paths with the learned potential PET-MAD-S 1.6, which only proposes structures (109 atoms): 723 s on 8 vCPUs (AMD EPYC).", "the choice of the next runs, with any further paths from the learned potential PET-OMat-S 1.0, 5 runs: 2 to 3 s each on 4 vCPUs (AMD EPYC).", "a r²SCAN single point in VASP, to screen a proposed structure, 20 runs (107 to 109 atoms): 448 to 922 s each on 16 vCPUs (AMD EPYC, Intel Xeon).", "a r²SCAN relaxation in VASP, with the guest's force constants, 7 runs (108 to 109 atoms): 1,043 to 3,242 s each on 32 vCPUs (AMD EPYC, Intel Xeon).", "a r²SCAN search for a saddle in VASP, with the guest's force constants and a descent to its ends, 3 runs (109 atoms): 965 to 4,804 s each on 32 vCPUs (AMD EPYC).", "PBEsol single points in VASP, with and without spin, 4 runs (108 to 109 atoms): 956 to 1,727 s each on 16 vCPUs (AMD EPYC, Intel Xeon).", "a search for single sites' forms with the learned potential PET-MAD-S 1.6, which only proposes structures, 2 runs (107 atoms): 308 to 376 s each on 4 vCPUs (AMD EPYC).", "a search for single sites' forms with the learned potential PET-OMat-S 1.0, which only proposes structures, 2 runs (107 atoms): 250 to 279 s each on 4 vCPUs (AMD EPYC).", "a r²SCAN relaxation in VASP, 3 runs (107 atoms): 708 to 1,318 s each on 32 vCPUs (AMD EPYC, Intel Xeon).", "a search for the guest's forms at a vacancy with the learned potential PET-OMat-S 1.0, which only proposes structures, 4 runs (108 atoms): 107 to 178 s each on 8 vCPUs (AMD EPYC, Intel Xeon).", "a search for the guest's forms at a vacancy with the learned potential PET-MAD-S 1.6, which only proposes structures, 2 runs (108 atoms): 137 to 166 s each on 8 vCPUs (AMD EPYC, Intel Xeon)."]}